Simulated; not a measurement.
{"property": "segregation of a dopant, solute or vacancy to a planar fault", "host": "SiC", "host_structure": "zinc-blende", "fault": "antiphase boundary on (1 1 0)", "guest": "Ti on a site of Si, neutral", "series": ["Guests on sites of Si at the antiphase boundary on (1 1 0) in zinc-blende SiC"], "definition": "A segregation energy is that of the cell with the guest at a site, less that with it at the reference, 8.5 Å from the fault's middle. A negative one means that the fault binds the guest. The two elements change places across the boundary, so that as built like atoms bond, as many of each. As the clean fault relaxed, its two sides moved 0.4 Å sideways from the ideal structure's. The record is for this charge alone, which needn't be the stable one.", "method": "r²SCAN, with plane waves and PAW, in a fixed periodic cell of 352 sites, in which the faults lie 17 Å apart and the guest 10.7 Å from its images. The learned potential PET-MAD, which knows no charge, relaxed 23 starts, with the guest or its neighbours pushed off each site. r²SCAN relaxed every atom, from each ideal site, shaken and without symmetry. The plane waves faded out smoothly about a cutoff of 390 eV, with Gaussian smearing of 0.01 eV, and energies are taken to zero width. The k-mesh was 2×2×1, shifted off Γ. The DFT code's search for lower electronic states ran on each final structure, and included magnetic ones. HSE06 and PBEsol repeated the main sites as single points on r²SCAN's structures, at 390 and 390 eV. The structures were scaled by 1.000 for PBEsol, which brings the pure host to that functional's own volume. There is no spin–orbit coupling, and no vibration or temperature. Neighbours are listed out to 2.30 Å, or to 1.22 times the nearest one's distance if that is more.", "known_errors": "No segregation energy has been checked against a measurement. Wider or longer cells moved ten guests' energies by 0.003 eV (3%) on average, and at most by 0.019. A search with about three times the starts, and harder shakes, changed one of 32 cases drawn at random by over 0.01 eV: an interstitial H, by 0.08. None of those guests had a lone pair.", "doubts": ["Some of these results are doubtful; see the notes after them."], "segregation_energy_on_the_site_nearest_the_fault's_middle_eV": {"r2SCAN": 0.424, "HSE06": 0.403, "PBEsol": 0.332}, "agreement": "The methods agree on the sign. They span 0.092, or 24% of their mean size.", "lowest_site_near_the_fault": {"height_ang": -2.32, "segregation_energy_eV": {"r2SCAN": -0.366, "HSE06": -0.328, "PBEsol": -0.368}}, "sites": [{"height_ang": -0.87, "segregation_energy_eV": {"r2SCAN": 0.424, "HSE06": 0.403, "PBEsol": 0.332}, "r2SCAN": {"without_the_guest": {"neighbours_ang": "1 C at 1.869, 2 C at 1.894, 1 Si at 2.290"}, "neighbours_ang": "3 C at 1.997", "move_off_the_site_ang": 0.12, "gap_on_a_mesh_that_misses_the_band_edges_eV": 1.32}}, {"height_ang": -2.32, "segregation_energy_eV": {"r2SCAN": -0.366, "HSE06": -0.328, "PBEsol": -0.368}, "r2SCAN": {"without_the_guest": {"neighbours_ang": "2 C at 1.884, 1 C at 1.900, 1 C at 1.925"}, "neighbours_ang": "2 C at 2.007, 1 C at 2.023, 1 C at 2.062", "move_off_the_site_ang": 0.06, "gap_on_a_mesh_that_misses_the_band_edges_eV": 1.34}}, {"height_ang": -3.91, "segregation_energy_eV": {"r2SCAN": 0.007}, "r2SCAN": {"without_the_guest": {"neighbours_ang": "1 C at 1.866, 1 C at 1.881, 2 C at 1.886"}, "neighbours_ang": "1 C at 1.985, 3 C at 2.001", "move_off_the_site_ang": 0.02, "gap_on_a_mesh_that_misses_the_band_edges_eV": 1.35}}, {"height_ang": -5.43, "segregation_energy_eV": {"r2SCAN": -0.039}, "r2SCAN": {"without_the_guest": {"neighbours_ang": "2 C at 1.886, 1 C at 1.891, 1 C at 1.899"}, "neighbours_ang": "2 C at 1.999, 1 C at 2.006, 1 C at 2.016", "move_off_the_site_ang": 0.01, "gap_on_a_mesh_that_misses_the_band_edges_eV": 1.35}}, {"height_ang": -6.98, "segregation_energy_eV": {"r2SCAN": 0.046}, "r2SCAN": {"without_the_guest": {"neighbours_ang": "2 C at 1.882, 2 C at 1.887"}, "neighbours_ang": "4 C at 1.999", "move_off_the_site_ang": 0.0, "gap_on_a_mesh_that_misses_the_band_edges_eV": 1.34}}, {"height_ang": 8.52, "role": "the reference", "stands_at_eV": 0.0, "r2SCAN": {"without_the_guest": {"neighbours_ang": "4 C at 1.888"}, "neighbours_ang": "2 C at 1.999, 2 C at 2.005", "move_off_the_site_ang": 0.01, "gap_on_a_mesh_that_misses_the_band_edges_eV": 1.35}}], "relaxation_volume_at_the_reference_from_the_cell's_pressure_r2SCAN_ang3": 5.3, "clean_fault_r2SCAN": {"energy_mJ_per_m2": 2265, "expansion_along_the_normal_ang": 0.091, "volume_for_each_site_ang3": 10.39}, "perfect_crystal_r2SCAN": {"space_group": "F-43m (216)", "unstrained_cell_to_which_the_indices_refer": {"a_ang": 4.356, "b_ang": 4.356, "c_ang": 4.356, "alpha": 90.0, "beta": 90.0, "gamma": 90.0}, "bulk_modulus_at_fixed_shape_and_sites_GPa": 227, "unstrained_gap_eV": 1.72}, "structures_r2SCAN": {"about": "The atoms are those nearest the guest, in Å from it, with z along the fault's normal.", "cell_ang": [[6.161, -8.713, 0.0], [6.161, 8.713, 0.0], [0.0, 0.0, 34.066]], "at_a_height_of_-0.87_ang": ["Ti 0.000 0.000 0.000", "C -1.672 1.086 0.112", "C 1.672 1.087 0.112", "C 0.000 -1.250 -1.558", "Si 0.000 -1.671 1.786", "C -1.533 1.657 1.610", "C 1.534 1.657 1.610", "Si -1.559 2.106 -1.478", "Si 1.559 2.106 -1.479", "Si 0.000 -0.106 -3.038", "Si 3.099 -0.114 -0.019", "Si -3.099 -0.114 -0.019", "Si -1.542 -2.288 -1.460", "Si 1.542 -2.288 -1.460", "Si 0.000 2.767 1.735", "C 0.000 -0.535 3.278"], "at_the_reference": ["Ti 0.000 0.000 0.000", "C 1.629 -1.160 0.000", "C -1.629 -1.160 0.000", "C 0.000 1.148 -1.644", "C 0.000 1.148 1.645", "Si 1.549 2.188 -1.553", "Si 1.549 2.188 1.553", "Si -1.549 2.188 -1.553", "Si -1.549 2.188 1.553", "Si 3.099 -0.007 0.000", "Si -3.099 -0.007 0.000", "Si 1.550 -2.197 -1.550", "Si 1.550 -2.197 1.550", "Si -1.550 -2.197 -1.550", "Si -1.550 -2.197 1.550", "Si 0.000 -0.005 -3.117", "Si 0.000 -0.005 3.117"]}, "notes_on_the_results": {"doubts": ["The two farthest sites differ by 0.046 eV, or 11% of the largest energy near the fault, so the reference is that uncertain."]}, "run_times": ["r²SCAN relaxation of the perfect crystal, in the DFT code (2 atoms): 8 s on 8 vCPUs (AMD EPYC).", "a search of a boundary's structures on the learned potential PET-MAD (44 atoms): 53 s on 16 vCPUs (Intel Xeon).", "r²SCAN relaxation of a fault, with single points of it and of the perfect crystal, in the DFT code (44 atoms): 201 s on 16 vCPUs (AMD EPYC).", "a search of a guest's sites and forms on the learned potential PET-MAD (352 atoms): 133 s on 16 vCPUs (Intel Xeon).", "r²SCAN runs of the wide cell without a guest, in the DFT code, 2 runs (352 atoms): 31 to 88 s each on 16 vCPUs (AMD EPYC, AMD EPYC 9755).", "r²SCAN relaxation and single point of a guest at one site, in the DFT code, 6 runs (352 atoms): 348 to 760 s each on 16 vCPUs (AMD EPYC, Intel Xeon).", "HSE06 single points on r²SCAN's structures, in the DFT code (352 atoms): 3,089 s on 32 vCPUs (AMD EPYC 9755).", "PBEsol search for the perfect crystal's volume, in the DFT code (2 atoms): 3 s on 8 vCPUs (AMD EPYC).", "PBEsol single points on r²SCAN's structures, in the DFT code, 3 runs (352 atoms): 310 to 499 s each on 16 vCPUs (AMD EPYC 9755, Intel Xeon 6975P-C)."]}